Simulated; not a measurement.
{"formula": "LuInBr6", "space_group": "C2", "property": "effective masses", "method": {"name": "r²SCAN+rVV10 without spin–orbit coupling or phonons, as the bare bands' conductivity masses, averaged over each edge's carriers at 300 K", "program": "The DFT code and BoltzTraP2 26.3.1", "known_error": "In our tests against HSE06 with spin–orbit coupling, r²SCAN's mean masses were 8% off for the electrons of 12 semiconductors and 13% off for the holes of nine, which were mostly too light."}, "notes": ["The layers lie in the ab plane.", "A carrier's mass is the harmonic mean over directions.", "The distance to the next band is the least at one k-point, among the states within 0.1 eV of the edge.", "Spin–orbit coupling on its heavy atoms can change the masses markedly.", "Coordinates of k are in the reciprocal axes of the conventional cell.", "The remaining notes are on the crystal's structure and ground state.", "The gap of a halide in r²SCAN+rVV10 is typically 25 to 35% too narrow, by our tests."], "caution": "Some of these results are doubtful; see the notes after them.", "structure": {"cell": {"a": 6.811, "b": 11.787, "c": 6.723, "beta": 109.42}, "sites": [["Lu", "2a", 0, 0, 0], ["In", "2a", 0, 0.3327, 0], ["Br", "4c", 0.232, 0.1691, 0.2495], ["Br", "4c", 0.2423, 0.338, 0.7556], ["Br", "4c", 0.2505, 0.9917, 0.7543]], "relaxed_in": "r²SCAN+rVV10", "starting_structure": "a guess, made by putting other elements into another crystal's structure, and relaxing or resizing it with learned potentials"}, "values": {"electron_mass_mₑ": 0.9, "electron_masses_by_direction_mₑ": {"at 18° from the normal to the bc plane": 0.67, "along b": 0.79, "at 18° from c": 1.7}, "electron_mass_within_layers_mₑ": 0.82, "electron_density_of_states_mass_mₑ": 0.85, "effective_density_of_conduction_states_at_300_K_per_cm3": 2e+19, "conduction_bottom_at": "Γ", "distance_to_the_next_conduction_band_eV": 2.14, "hole_mass_mₑ": 2.0, "hole_masses_by_direction_mₑ": {"at 8° from [101]": 0.93, "at 8° from [10−1]": 3.5, "along b": 6.4}, "hole_mass_within_layers_mₑ": 3.3, "hole_density_of_states_mass_mₑ": 2.7, "effective_density_of_valence_states_at_300_K_per_cm3": 1.1e+20, "valence_top_at": "zone-boundary point k = (0, 1, 0)", "distance_to_the_next_valence_band_eV": 0.08}, "ground_state": {"method": "r²SCAN+rVV10", "program": "dft", "energy_above_hull_meV_per_atom": 11, "magnetic_order": "none"}, "notes_on_the_results": {"notes": ["With spin–orbit coupling the valence top is at Γ, so the holes' masses may differ from these."]}, "run_times": {"this_property": ["r²SCAN+rVV10 single point with band energies, 5 runs (8 atoms, 36 k-points): from 8 s (bands at 68 k-points) to 17 s (bands at 320 k-points) on 16 vCPUs, summing to 65 s.", "BoltzTraP2, band interpolation and Boltzmann transport (8 atoms, 6 bands, 586 irreducible k-points): 7 s on 4 vCPUs (Intel Xeon).", "Together these used 18 vCPU-minutes."]}}